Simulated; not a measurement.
{"material": "P6₃/m Si₃N₄(11-20) on P3₁21 BaZnO₂(10-10)", "family": "junctions of semiconductors and insulators", "design": {"substrate": "BaZnO2", "film": "Si3N4", "fit": 1}, "method": "One abrupt interface between two stoichiometric slabs in vacuum, at 0 K, with the film strained to the substrate. Indices are on the axes of each space group's standard setting. Each crystal was relaxed beforehand in r²SCAN+rVV10 in VASP. The learned potential PET-MAD ranked its faces and endings, and with D3 chose the arrangement, and but for magnetic metals and some other magnets set the film's thinning and inner displacements and each slab's far face, which DFT holds as they are. r²SCAN+rVV10 in our DFT code (PAW, 480 eV, dipole correction) relaxed up to 6 Å on each side of the interface, and the same atoms of each slab alone, for up to three pairs of endings. The values are those of the pair with the highest work of separation less the cost of its two cuts, which is the potential's less what the bare slabs gain in DFT. Band edges are those of the unstrained bulk crystals in HSE06, plus any spin–orbit shift from r²SCAN in VASP, lined up by the atoms' potentials in each slab's middle, and followed to the interface along any field there.", "check_against_measurements": {"summary": "The valence offsets were compared with published measurements on 103 pairs, whatever face was measured, and the conduction offsets on 40, many of them derived from measured gaps. They were 0.91 and 0.93 eV off (root mean square). Half of the valence offsets were within 0.38 eV, but 19 missed by over 1 eV, and the worst by 3.9 eV. Sorted afterwards, those with a face that is said to be made neutral by a partly filled plane, or with a warning of a field, did no better than predicting no change, and those with a gap of over 6 eV were about 1.2 eV off. The work and the dipole are unchecked. About a fifth of the library was added after this comparison: most of its magnets, ordered alloys and semimetals, every crystal of over 24 atoms, and those with Pr, Nd or a noble gas.", "properties": {"valence offset": {"bar": "missed, with a mean error in a change of 0.92 eV, against a bar of 0.35 and 1.76 for predicting no change", "least_change_taken_as_resolved": "0.95 eV"}, "conduction offset": {"bar": "missed, with a mean error in a change of 0.70 eV, against a bar of 0.35 and 1.42 for predicting no change", "least_change_taken_as_resolved": "0.95 eV"}}}, "warnings": ["Nothing tests how far the two crystals would react in time, or whether this interface could be grown. Other faces, endings or oxygen contents can give very different values."], "caution": "Some of these results are doubtful; see the notes after them.", "substrate": {"formula": "BaZnO2", "space_group": "P3_121", "lattice_lengths_A": [5.863, 5.863, 6.701], "face": "(10-10)", "cells_in_the_ending": 1, "outer_planes_before_relaxing": "BaO, O at 1.1 Å, BaZn at 1.8 Å, O at 2.4 Å", "on_the_relaxed_bare_face": "each element's outermost atom lies at a depth of 0.0 Å for Ba, 0.4 Å for O and 1.6 Å for Zn", "hse06_gap_eV": 3.98, "r2scan_rvv10_gap_without_spin_orbit_coupling_eV": 2.82, "spin_orbit_coupling_included": true, "bare_ionisation_energy_eV": 4.13, "bare_electron_affinity_eV": 0.15}, "film": {"formula": "Si3N4", "space_group": "P6_3/m", "lattice_lengths_A": [7.597, 7.597, 2.903], "face": "(11-20)", "cells_in_the_ending": 1, "outer_planes_before_relaxing": "N, Si₂N at 1.0 Å, N at 1.4 Å, SiN₂ at 2.4 Å (the cut goes through a plane of Si₂N₂, and leaves it partly filled, with N)", "on_the_relaxed_bare_face": "each element's outermost atom lies at a depth of 0.0 Å for N and 0.6 Å for Si", "note": "The lattice lengths are the unstrained crystal's, and the bare levels the strained film's.", "hse06_gap_eV": 5.79, "r2scan_rvv10_gap_without_spin_orbit_coupling_eV": 4.97, "spin_orbit_coupling_included": false, "bare_ionisation_energy_eV": 10.09, "bare_electron_affinity_eV": 4.3}, "fit": "2 cells of Si₃N₄(11-20) on 2 of BaZnO₂(10-10), with [0001] along [1-210], in 78.6 Å² and 236 atoms; the film is strained by +1.8% and +1.0% in the plane and −1.0% along its normal", "values": {"valence_offset_eV": -0.15, "conduction_offset_eV": 1.66, "work_of_separation_J_per_m2": 2.55, "shortest_distance_across_A": 1.58, "interface_dipole_eV": 5.82, "alignment": "between types I and II, as the two valence edges are nearly level"}, "standard_errors": {}, "definitions": {"valence_offset_eV": "The film's valence edge less the substrate's.", "conduction_offset_eV": "The film's conduction edge less the substrate's.", "work_of_separation_J_per_m2": "The energy to part the interface into two relaxed slabs, with the film still strained.", "shortest_distance_across_A": "The shortest distance between an atom of the substrate and one of the film.", "interface_dipole_eV": "How far joining raises the film's levels against the substrate's, from where a common vacuum level puts them."}, "search": ["the learned potential PET-MAD, with D3's dispersion, relaxed 96 placings of 6 pairs of endings, and has a work of separation of 2.44 J/m² for this one", "BaZnO₂ ends, before relaxing and in one cell of its face, in BaO, O at 1.1 Å, BaZn at 1.8 Å, O at 2.4 Å", "Si₃N₄ ends, before relaxing and in one cell of its face, in N, Si₂N at 1.0 Å, N at 1.4 Å, SiN₂ at 2.4 Å (the cut goes through a plane of Si₂N₂, and leaves it partly filled, with N)"], "other_endings": ["in the same DFT with BaZnO₂ ending in ZnO, ZnO at 0.8 Å, BaO at 1.3 Å, O at 2.3 Å and Si₃N₄ ending in Si₂N, N at 1.1 Å, N at 1.4 Å, SiN₂ at 2.3 Å (the cut goes through a plane of Si₂N₂, and leaves it partly filled, with Si₂N), which ranks 0.09 J/m² behind: valence offset +1.79 eV, conduction offset +3.60 eV, dipole +2.80 eV and work of separation 2.98 J/m², with a bare ionisation energy of 6.23 eV for BaZnO₂, a bare ionisation energy of 7.24 eV for Si₃N₄ and Si–O nearest across (its joined cell's furthest atom, of Zn, moved 2.25 Å; less sure, for a field in a slab, next to no gap in the joined cell, states deep in a bare slab's gap, a rearranged joined cell and the start of a reaction or of mixing)", "in the same DFT with BaZnO₂ ending in ZnO, ZnO at 0.8 Å, BaO at 1.3 Å, O at 2.3 Å, which ranks 0.12 J/m² behind: valence offset −2.18 eV, conduction offset −0.37 eV, dipole +1.68 eV and work of separation 2.43 J/m², with a bare ionisation energy of 6.23 eV for BaZnO₂ and Si–O nearest across (its joined cell's furthest atom, of O, moved 1.20 Å; less sure, for a field in a slab and states deep in a bare slab's gap)"], "bonding": "shortest distance across 1.58 Å (Si–O, the film's atom first); contacts within 1.17 times their covalent radii and 0.7 Å of both atoms' shortest: Si–O 2.5 per nm² at 1.58–1.60 Å, N–Ba 7.6 per nm² at 2.58–3.33 Å, Si–Ba 2.5 per nm² at 3.18–3.38 Å", "structure": {"cell_A": [[5.863, 0.0, 0.0], [0.0, 13.402, 0.0], [0.0, 0.0, 53.76]], "symbols": "Zn O O Zn Ba O O Ba Zn O O Ba Zn O O Zn Ba O O Ba Zn O O Ba Zn O O Zn Ba O O Ba Zn O O Ba Zn O O Zn Ba O O Ba Zn O O Ba Zn O O Zn Ba O O Ba Zn O O Ba Zn O O Zn Ba O O Ba Zn O O Ba Zn O O Zn Ba O O Ba Zn O O Ba Zn O O Zn Ba O O Ba Zn O O Ba N Si N Si N Si N N Si N N Si N Si Si N Si N N Si N N Si N N Si N Si Si N Si N N Si N N Si N N Si N Si Si N Si N N Si N N Si N N Si N Si Si N Si N N Si N N Si N Si N Si N N Si N Si N Si N N Si N N Si N Si Si N Si N N Si N N Si N N Si N Si Si N Si N N Si N N Si N N Si N Si Si N Si N N Si N N Si N N Si N Si Si N Si N N Si N N Si N Si N Si N", "substrate_atoms": 96, "positions_from_the_learned_potential_A": [[1.13, 1.4, 7.18], [5.22, 1.66, 6.9], [2.52, 2.44, 7.88], [4.29, 2.99, 7.84], [3.9, 13.16, 8.0], [1.4, 6.55, 8.39], [4.98, 4.2, 9.09], [0.91, 2.25, 9.94], [0.5, 5.57, 9.73], [4.96, 0.23, 10.42], [1.25, 4.73, 11.32], [3.94, 4.49, 11.55], [4.15, 1.11, 11.92], [2.42, 1.96, 11.98], [5.35, 2.51, 12.77], [1.22, 3.35, 12.81], [1.01, 0.0, 13.16], [4.26, 6.42, 13.4], [2.11, 4.19, 14.28], [3.84, 2.23, 14.91], [3.43, 5.58, 14.91], [2.11, 0.28, 15.55], [4.26, 4.75, 16.43], [1.01, 4.47, 16.67], [1.22, 1.12, 17.02], [5.35, 1.96, 17.06], [2.42, 2.51, 17.85], [4.15, 3.35, 17.89], [3.94, 0.0, 18.24], [1.33, 6.42, 18.48], [5.04, 4.19, 19.36], [0.9, 2.23, 19.99], [0.5, 5.58, 19.99], [5.04, 0.28, 20.62], [1.37, 4.67, 21.41], [3.94, 4.46, 21.63], [4.2, 1.05, 22.17], [2.46, 1.89, 22.26], [5.41, 2.49, 22.78], [1.24, 3.35, 22.92], [1.15, 0.01, 23.59], [4.08, 6.36, 23.34], [1.87, 4.23, 24.48], [3.97, 2.62, 24.94], [3.17, 5.62, 24.85], [2.3, 11.87, 26.64], [4.5, 5.3, 26.16], [0.91, 4.88, 26.86], [1.13, 8.1, 7.18], [5.22, 8.36, 6.9], [2.52, 9.14, 7.88], [4.29, 9.69, 7.84], [3.9, 6.46, 8.0], [1.4, 13.25, 8.39], [4.98, 10.9, 9.09], [0.91, 8.95, 9.94], [0.5, 12.27, 9.73], [4.96, 6.93, 10.42], [1.25, 11.43, 11.32], [3.94, 11.19, 11.55], [4.15, 7.81, 11.92], [2.42, 8.66, 11.98], [5.35, 9.21, 12.77], [1.22, 10.05, 12.81], [1.01, 6.7, 13.16], [4.26, 13.12, 13.4], [2.11, 10.89, 14.28], [3.84, 8.93, 14.91], [3.43, 12.29, 14.91], [2.11, 6.98, 15.55], [4.26, 11.45, 16.43], [1.01, 11.17, 16.67], [1.22, 7.82, 17.02], [5.35, 8.66, 17.06], [2.42, 9.21, 17.85], [4.15, 10.05, 17.89], [3.94, 6.7, 18.24], [1.33, 13.12, 18.48], [5.04, 10.89, 19.36], [0.9, 8.93, 19.99], [0.5, 12.29, 19.99], [5.04, 6.98, 20.62], [1.23, 11.63, 21.65], [4.16, 11.16, 21.96], [4.21, 7.9, 22.18], [2.61, 8.8, 21.78], [5.64, 9.14, 23.06], [1.49, 10.04, 22.8], [0.99, 6.74, 23.17], [4.24, 13.26, 23.86], [2.69, 10.73, 24.17], [4.18, 7.86, 26.25], [3.74, 11.99, 25.29], [1.89, 7.05, 25.56], [5.17, 11.68, 26.63], [1.05, 9.83, 25.88], [3.7, 11.47, 46.86], [2.24, 11.83, 46.28], [2.24, 0.36, 45.98], [3.7, 1.1, 45.59], [2.24, 4.49, 45.57], [3.71, 4.2, 44.9], [3.7, 2.36, 44.52], [2.24, 11.45, 44.44], [2.24, 10.03, 43.6], [3.71, 9.14, 43.42], [3.71, 4.82, 43.18], [2.24, 12.53, 43.14], [3.71, 0.03, 42.99], [3.71, 1.82, 42.92], [2.24, 5.25, 42.39], [2.24, 7.03, 42.18], [3.71, 7.94, 42.11], [2.24, 2.2, 42.1], [2.24, 11.16, 41.89], [3.71, 10.75, 40.93], [3.71, 9.06, 40.75], [2.24, 4.62, 40.76], [2.24, 2.89, 40.54], [3.71, 2.38, 39.74], [3.71, 11.55, 39.4], [2.24, 5.66, 39.37], [3.71, 6.62, 39.34], [3.71, 8.36, 39.16], [2.24, 12.02, 38.58], [2.24, 0.35, 38.41], [3.71, 1.31, 38.37], [2.24, 8.82, 38.34], [2.24, 4.59, 38.0], [3.71, 4.08, 37.21], [3.71, 2.36, 36.99], [2.24, 11.32, 37.0], [2.24, 9.59, 36.78], [3.71, 9.09, 35.98], [3.71, 4.85, 35.65], [2.24, 12.36, 35.61], [3.71, 13.32, 35.58], [3.71, 1.66, 35.4], [2.24, 5.31, 34.82], [2.24, 7.06, 34.65], [3.71, 8.01, 34.61], [2.24, 2.12, 34.58], [2.24, 11.29, 34.24], [3.71, 10.79, 33.45], [3.7, 9.06, 33.25], [2.24, 4.65, 33.24], [2.24, 2.94, 33.06], [3.71, 2.54, 32.11], [3.71, 11.43, 31.86], [2.24, 5.76, 31.9], [3.71, 6.66, 31.81], [3.7, 8.44, 31.62], [2.25, 11.82, 31.02], [2.25, 0.21, 31.06], [3.72, 1.07, 30.83], [2.23, 8.85, 30.83], [2.24, 4.56, 30.58], [3.72, 3.65, 30.51], [3.73, 2.27, 29.61], [2.24, 11.27, 29.42], [2.22, 9.49, 29.15], [3.69, 9.05, 28.45], [2.27, 12.44, 28.15], [3.75, 13.38, 28.32], [3.74, 1.69, 27.94], [2.28, 2.13, 27.17], [0.77, 11.47, 46.86], [5.17, 11.83, 46.28], [5.17, 0.36, 45.98], [0.77, 1.1, 45.59], [5.17, 4.49, 45.57], [0.77, 4.2, 44.9], [0.77, 2.36, 44.52], [5.17, 11.45, 44.44], [5.17, 10.03, 43.6], [0.78, 9.14, 43.42], [0.78, 4.82, 43.18], [5.17, 12.53, 43.14], [0.78, 0.03, 42.99], [0.78, 1.82, 42.92], [5.17, 5.25, 42.39], [5.17, 7.03, 42.18], [0.78, 7.94, 42.11], [5.17, 2.2, 42.1], [5.17, 11.16, 41.89], [0.78, 10.75, 40.93], [0.78, 9.06, 40.75], [5.17, 4.62, 40.76], [5.17, 2.89, 40.54], [0.78, 2.38, 39.74], [0.78, 11.55, 39.4], [5.17, 5.66, 39.37], [0.78, 6.62, 39.34], [0.78, 8.36, 39.16], [5.17, 12.02, 38.58], [5.18, 0.35, 38.41], [0.78, 1.31, 38.37], [5.17, 8.82, 38.34], [5.17, 4.59, 38.0], [0.78, 4.08, 37.21], [0.78, 2.36, 36.99], [5.17, 11.32, 37.0], [5.17, 9.59, 36.78], [0.78, 9.09, 35.98], [0.78, 4.85, 35.65], [5.17, 12.36, 35.61], [0.78, 13.32, 35.58], [0.78, 1.66, 35.4], [5.17, 5.31, 34.82], [5.18, 7.06, 34.65], [0.78, 8.01, 34.61], [5.17, 2.12, 34.58], [5.17, 11.29, 34.24], [0.78, 10.79, 33.45], [0.78, 9.05, 33.25], [5.17, 4.64, 33.24], [5.18, 2.94, 33.06], [0.78, 2.55, 32.1], [0.78, 11.43, 31.86], [5.17, 5.76, 31.9], [0.77, 6.66, 31.82], [0.77, 8.44, 31.63], [5.18, 11.83, 31.02], [5.19, 0.22, 31.08], [0.79, 1.05, 30.77], [5.17, 8.85, 30.83], [5.18, 4.56, 30.59], [0.78, 3.62, 30.54], [0.81, 2.27, 29.58], [5.17, 11.28, 29.42], [5.16, 9.51, 29.15], [0.75, 9.04, 28.41], [5.19, 12.4, 28.09], [0.79, 13.36, 28.32], [0.82, 1.65, 27.87], [5.21, 2.13, 27.19]], "relaxed_positions_A": [[1.13, 1.4, 7.18], [5.22, 1.66, 6.9], [2.52, 2.44, 7.88], [4.29, 2.99, 7.84], [3.9, 13.16, 8.0], [1.4, 6.55, 8.39], [4.98, 4.2, 9.09], [0.91, 2.25, 9.94], [0.5, 5.57, 9.73], [4.96, 0.23, 10.42], [1.25, 4.73, 11.32], [3.94, 4.49, 11.55], [4.15, 1.11, 11.92], [2.42, 1.96, 11.98], [5.35, 2.51, 12.77], [1.22, 3.35, 12.81], [1.01, 0.0, 13.16], [4.26, 6.42, 13.4], [2.11, 4.19, 14.28], [3.84, 2.23, 14.91], [3.43, 5.58, 14.91], [2.11, 0.28, 15.55], [4.26, 4.75, 16.43], [1.01, 4.47, 16.67], [1.22, 1.12, 17.02], [5.35, 1.96, 17.06], [2.42, 2.51, 17.85], [4.15, 3.35, 17.89], [3.94, 0.0, 18.24], [1.33, 6.42, 18.48], [5.04, 4.19, 19.36], [0.9, 2.23, 19.99], [0.5, 5.58, 19.99], [5.04, 0.28, 20.62], [1.36, 4.7, 21.44], [3.94, 4.5, 21.61], [4.19, 1.07, 22.13], [2.45, 1.92, 22.3], [5.4, 2.53, 22.73], [1.22, 3.38, 22.93], [1.13, -0.01, 23.51], [4.16, 6.36, 23.4], [1.84, 4.26, 24.5], [3.96, 2.64, 24.85], [3.17, 5.62, 24.85], [2.31, 11.95, 26.7], [4.48, 5.28, 26.21], [0.95, 4.96, 26.91], [1.13, 8.1, 7.18], [5.22, 8.36, 6.9], [2.52, 9.14, 7.88], [4.29, 9.69, 7.84], [3.9, 6.46, 8.0], [1.4, 13.25, 8.39], [4.98, 10.9, 9.09], [0.91, 8.95, 9.94], [0.5, 12.27, 9.73], [4.96, 6.93, 10.42], [1.25, 11.43, 11.32], [3.94, 11.19, 11.55], [4.15, 7.81, 11.92], [2.42, 8.66, 11.98], [5.35, 9.21, 12.77], [1.22, 10.05, 12.81], [1.01, 6.7, 13.16], [4.26, 13.12, 13.4], [2.11, 10.89, 14.28], [3.84, 8.93, 14.91], [3.43, 12.29, 14.91], [2.11, 6.98, 15.55], [4.26, 11.45, 16.43], [1.01, 11.17, 16.67], [1.22, 7.82, 17.02], [5.35, 8.66, 17.06], [2.42, 9.21, 17.85], [4.15, 10.05, 17.89], [3.94, 6.7, 18.24], [1.33, 13.12, 18.48], [5.04, 10.89, 19.36], [0.9, 8.93, 19.99], [0.5, 12.29, 19.99], [5.04, 6.98, 20.62], [1.28, 11.6, 21.61], [4.1, 11.16, 21.92], [4.21, 7.9, 22.21], [2.56, 8.77, 21.88], [5.59, 9.17, 23.18], [1.42, 10.05, 22.83], [1.0, 6.75, 23.16], [4.28, 13.3, 23.86], [2.55, 10.92, 24.17], [4.28, 7.8, 26.24], [3.73, 12.07, 25.26], [1.92, 7.11, 25.59], [5.15, 11.76, 26.68], [1.11, 9.81, 25.89], [3.69, 11.46, 46.93], [2.22, 11.82, 46.36], [2.22, 0.35, 46.06], [3.69, 1.09, 45.66], [2.23, 4.48, 45.65], [3.69, 4.19, 44.97], [3.69, 2.35, 44.6], [2.22, 11.45, 44.52], [2.23, 10.02, 43.67], [3.69, 9.13, 43.5], [3.69, 4.81, 43.25], [2.23, 12.52, 43.22], [3.69, 0.03, 43.06], [3.69, 1.81, 43.0], [2.23, 5.24, 42.47], [2.23, 7.03, 42.25], [3.69, 7.93, 42.18], [2.23, 2.19, 42.18], [2.23, 11.16, 41.97], [3.69, 10.74, 41.01], [3.69, 9.05, 40.83], [2.23, 4.61, 40.83], [2.23, 2.88, 40.62], [3.69, 2.38, 39.82], [3.69, 11.54, 39.48], [2.23, 5.65, 39.45], [3.69, 6.61, 39.42], [3.69, 8.35, 39.24], [2.23, 12.01, 38.66], [2.23, 0.35, 38.49], [3.7, 1.3, 38.45], [2.23, 8.82, 38.42], [2.23, 4.59, 38.08], [3.69, 4.08, 37.28], [3.69, 2.35, 37.07], [2.23, 11.31, 37.08], [2.23, 9.58, 36.86], [3.69, 9.08, 36.06], [3.69, 4.84, 35.72], [2.23, 12.35, 35.69], [3.69, 13.31, 35.66], [3.69, 1.65, 35.48], [2.23, 5.31, 34.9], [2.23, 7.05, 34.73], [3.7, 8.01, 34.69], [2.23, 2.11, 34.66], [2.23, 11.29, 34.32], [3.69, 10.78, 33.52], [3.69, 9.05, 33.31], [2.23, 4.66, 33.34], [2.23, 2.94, 33.12], [3.7, 2.61, 32.23], [3.7, 11.39, 31.91], [2.22, 5.7, 31.94], [3.69, 6.62, 31.85], [3.68, 8.39, 31.69], [2.23, 11.74, 31.06], [2.24, 0.1, 30.88], [3.72, 0.69, 30.23], [2.21, 8.82, 30.88], [2.23, 4.46, 30.66], [3.7, 3.51, 30.68], [3.71, 2.25, 29.58], [2.22, 11.18, 29.44], [2.2, 9.39, 29.19], [3.67, 8.98, 28.45], [2.27, 12.38, 28.22], [3.73, 13.4, 28.51], [3.73, 1.78, 27.89], [2.27, 2.07, 27.09], [0.76, 11.46, 46.93], [5.15, 11.82, 46.36], [5.16, 0.35, 46.06], [0.76, 1.09, 45.66], [5.16, 4.48, 45.65], [0.76, 4.19, 44.97], [0.76, 2.35, 44.6], [5.16, 11.45, 44.52], [5.16, 10.02, 43.67], [0.76, 9.13, 43.5], [0.76, 4.81, 43.25], [5.16, 12.52, 43.22], [0.76, 0.03, 43.06], [0.76, 1.81, 43.0], [5.16, 5.24, 42.47], [5.16, 7.03, 42.25], [0.76, 7.93, 42.18], [5.16, 2.19, 42.18], [5.16, 11.16, 41.97], [0.76, 10.74, 41.01], [0.76, 9.05, 40.83], [5.16, 4.61, 40.83], [5.16, 2.88, 40.62], [0.76, 2.38, 39.82], [0.76, 11.54, 39.48], [5.16, 5.65, 39.45], [0.76, 6.61, 39.42], [0.76, 8.35, 39.24], [5.16, 12.01, 38.66], [5.16, 0.35, 38.49], [0.76, 1.3, 38.45], [5.16, 8.82, 38.42], [5.16, 4.59, 38.08], [0.76, 4.08, 37.28], [0.76, 2.35, 37.07], [5.16, 11.31, 37.08], [5.16, 9.58, 36.86], [0.76, 9.08, 36.06], [0.76, 4.84, 35.72], [5.16, 12.35, 35.69], [0.76, 13.31, 35.66], [0.76, 1.65, 35.48], [5.16, 5.31, 34.9], [5.16, 7.05, 34.73], [0.76, 8.01, 34.69], [5.16, 2.11, 34.66], [5.16, 11.29, 34.32], [0.76, 10.78, 33.52], [0.76, 9.05, 33.32], [5.16, 4.66, 33.34], [5.16, 2.94, 33.12], [0.76, 2.6, 32.23], [0.77, 11.38, 31.91], [5.16, 5.7, 31.94], [0.76, 6.63, 31.86], [0.75, 8.39, 31.69], [5.17, 11.75, 31.06], [5.18, 0.1, 30.91], [0.77, 0.69, 30.21], [5.15, 8.83, 30.89], [5.17, 4.46, 30.67], [0.77, 3.49, 30.68], [0.79, 2.25, 29.54], [5.16, 11.19, 29.45], [5.13, 9.41, 29.2], [0.72, 8.97, 28.44], [5.17, 12.33, 28.17], [0.77, 13.37, 28.48], [0.8, 1.71, 27.83], [5.2, 2.06, 27.11]], "largest_force_eV_per_A": 0.067}, "notes_on_the_results": {"warnings": ["Alone, the slab of Si₃N₄ carries a field, by which its bare levels were moved 0.16 eV.", "Alone, the slab of Si₃N₄ has states deep in its gap, as a face that isn't fully reconstructed does. Its bare levels, the dipole and the work may therefore be far from a real surface's, and so may the line-up where the crystals hardly bond.", "The joined cell has rearranged, moving an atom of O in BaZnO₂ by 2.0 Å, and another search could end elsewhere."]}, "run_times": ["structure search with the learned potential PET-MAD and D3 (236 atoms): 1,615 s on 16 vCPUs (AMD EPYC).", "r²SCAN+rVV10 potentials and edges of a bulk crystal in our DFT code, 2 runs (12 to 14 atoms): 7 to 10 s each on 16 vCPUs (AMD EPYC, Intel Xeon).", "HSE06 band edges of a bulk crystal in our DFT code, 2 runs (12 to 14 atoms): 12 to 13 s each on 16 vCPUs (AMD EPYC).", "r²SCAN+rVV10 relaxation of a slab in our DFT code, 7 runs (96 to 236 atoms): 111 to 2,543 s each on 16 vCPUs (Intel Xeon).", "r²SCAN+rVV10 single point of a slab in our DFT code, 7 runs (96 to 236 atoms): 68 to 426 s each on 16 vCPUs (AMD EPYC, Intel Xeon)."]}